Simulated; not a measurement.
{"property": "local vibrational modes of a defect", "host": "α-quartz SiO₂", "formula": "SiO2", "defect": "B on a site of Si paired with Mg on a site of Si", "symbol": "B_Si–Mg_Si", "charge": "0", "space_group_of_the_host": "P3_221", "series": ["Local modes of B on a site of Si paired with another defect, in α-quartz SiO₂", "Local modes of B_Si–Mg_Si in α-quartz SiO₂, by charge", "Local modes of B_Si–Mg_Si(0) across hosts"], "method": "Every value is calculated by DFT, and not measured, in the plane-wave PAW program VASP 6.6.1, and is in the meta-GGA r²SCAN unless it's under another method's name. The cell has 72 sites, on the lattice of r²SCAN in our DFT code, with one mean-value k-point, a cutoff of 500 eV and the PAW files B_GW, Mg, O_GW_new and Si. Each run began with a rough one in PBEsol. The form and spin that it starts from were the lowest at this charge in HSE06, in a search of many sites, shapes and spins in our DFT code, on an earlier build, in which this charge is stable for some Fermi levels. That leaves out states whose carrier spreads into the host's bands. Such a search misses a lower form in about 4% of cases. r²SCAN relaxed that start, and moved each light atom (B#2 and O#1) by ±0.02 Å along three axes. The other force constants began as the perfect supercell's in r²SCAN, with guessed springs for new bonds. Those that a local mode needs were then calculated, by further moves along it, until at least 95% of it lay along calculated moves. That analysis is by our own code. To compare methods, the screened hybrid HSE06 and the GGAs PBEsol and RPBE were each set to relax the defect in that cell, and to move it there along the highest of those modes, up to three (only the highest of a degenerate set), allowing for a small change in their shape. All keep that one lattice. Each method's own would change its values. There is no dispersion term, spin–orbit coupling, temperature or zero-point expansion of the lattice.", "lab_check": "For modes of heavier atoms, r²SCAN passed a check against 45 measured lines in semiconductors, with none in an oxide. It found no mode for one. Its harmonic values of the rest were 2.0% off on average and 9% at worst, and its changes between defects in one host were 8% off, with the right sign in 269 of the 270 that were over 3%. HSE06 was about 2% off, and PBEsol and RPBE 3 to 4% too low. Over both H and heavier atoms, 45 isotope shifts were 4.6% off. Most of the measured lines were read in abstracts, reviews and tables, and no mode in a gap of the host's bands was among them.", "known_error": "In 95 defects in oxides, nitrides and other crystals with wide gaps, a cell of about twice this size changed local modes by 0.5% on average and 2.6% at most, but for one that relaxed otherwise. A 2×2×2 k-mesh changed those of about 120 defects by 0.2% on average and 3% at most. Harder PAW files at 950 eV changed 115 defects' modes by 0.5% on average and 7% at most. Moving every atom changed three defects' by at most 0.2%. A mode near a band's edge can count as local in one cell and not in another, and one can be missed if it's weakly localised, above all in a gap, or if it lies mostly on a displaced neighbour. Under 1,000 cm⁻¹ HSE06's values, which come from its forces, are now and then rough. ", "definitions": "A local mode here lies outside the perfect crystal's phonon bands (over 1% above their top, or in a gap and 2.5% clear of them), and has at least 30% of its kinetic energy on the light atoms and their neighbours. The defect's other atoms may have modes of their own, which are given apart, and only where they were calculated and lie over 2% above the bands. The point group is that of the atoms within about 3 Å of the defect, to 0.05 Å. Modes that it makes degenerate are given as one, at their mean, since the cell's shape and its k-points can split them, and can lower the point group too. Wavenumbers are harmonic unless they're called anharmonic, and are for each element's commonest isotope. Whether a mode shows in infrared absorption or Raman scattering isn't calculated. A light atom's force constants and own wavenumbers are with every other atom held, along its three principal axes, and aren't lines of a spectrum. Its quartiles are those of the wavenumbers among which its kinetic energy along that axis is shared once all atoms move. Inside the host's bands these are rough, since they rest mostly on the perfect crystal's force constants, and are no sharp lines. A small v is a vacancy.", "structure_in_r²SCAN": {"shape": "One O lies between the sites, with 1 O at 1.34 Å and 1 Mg at 2.13 Å. One Mg lies between the sites, with 4 O at 1.83 to 2.31 Å. One B lies 0.71 Å from a 4-fold site of Si, with 3 O at 1.36 to 1.38 Å. A 4-fold site of Si is empty, 1.33 Å from the O, 1.20 Å from the Mg and 3.74 Å from the B. A 2-fold site of O is empty, 1.24 Å from the O, 1.57 Å from the Mg and 2.33 Å from the B. The two empty sites are 1.61 Å apart.", "point_group": "C1", "atoms_Å": {"O#1": "0.000 0.000 0.000", "B#2": "2.652 0.727 3.245", "O#3": "0.928 0.717 0.652", "O#4": "3.618 0.616 2.299", "O#5": "1.840 -0.336 3.489", "O#6": "2.402 1.924 3.886", "Si#7": "0.899 -1.169 -0.905", "Mg#8": "-0.217 2.124 1.763", "Si#9": "3.302 3.123 4.531", "Si#10": "4.542 1.188 1.101", "Si#11": "0.811 -0.973 4.575"}, "largest_force_left_eV/Å": 0.007}, "electrons_in_r²SCAN": {"net_spin_μB": 1, "moments_in_the_atoms'_spheres_μB": {"O#1": 0.29, "O#3": 0.56}, "least_gap_within_one_spin_at_the_k_point_eV": 1.43, "energies_of_other_net_spins_above_it_unrelaxed_eV": {"3 μB": 5.44}}, "top_of_the_host's_phonon_bands_in_r²SCAN": "1226 cm⁻¹, from the force constants of a perfect cell of 144 sites. Those lack the long-range field of the longest longitudinal optical waves, which may lie higher, or in a gap. Without that field a gap among the optical bands can also close, and a mode in it then isn't listed.", "local_modes": [{"r²SCAN_wavenumber_cm⁻¹": 1383, "degeneracy": 1, "lies": "13% above the host's phonon bands", "shares_of_its_kinetic_energy": {"B#2": 0.56, "O#4": 0.22, "O#5": 0.12}, "moves_for_a_longest_of_1": {"B#2": "-0.76 -0.32 0.57", "O#4": "0.36 0.02 -0.38", "O#5": "0.23 0.27 -0.12"}, "changes_of_bonds_with_those_moves": {"B#2–O#4": 1.43, "B#2–O#5": -1.17, "B#2–O#6": -0.16}, "direction_of_B#2's_move": "55° from the c axis", "isotopes_in_r²SCAN": [{"change": "¹⁰B in place of ¹¹B at B#2", "wavenumber_cm⁻¹": 1422, "shift_cm⁻¹": 39.3}], "by_method_cm⁻¹": {"r²SCAN": 1383, "HSE06": 1409, "PBEsol": 1368, "RPBE": 1346}, "methods'_range_as_%_of_their_mean": 4.6}, {"r²SCAN_wavenumber_cm⁻¹": 1332, "degeneracy": 1, "lies": "9% above the host's phonon bands", "shares_of_its_kinetic_energy": {"B#2": 0.5, "O#5": 0.16, "O#6": 0.11, "O#4": 0.11}, "moves_for_a_longest_of_1": {"B#2": "0.03 -0.91 -0.41", "O#4": "-0.26 0.00 0.28", "O#5": "0.29 0.34 -0.14", "O#6": "-0.01 0.34 0.18", "Si#10": "0.03 0.01 -0.04"}, "changes_of_bonds_with_those_moves": {"B#2–O#4": -0.76, "B#2–O#5": -1.08, "B#2–O#6": 1.37}, "direction_of_B#2's_move": "66° from the c axis", "isotopes_in_r²SCAN": [{"change": "¹⁰B in place of ¹¹B at B#2", "wavenumber_cm⁻¹": 1366, "shift_cm⁻¹": 34.3}], "by_method_cm⁻¹": {"r²SCAN": 1332, "HSE06": 1361, "PBEsol": 1320, "RPBE": 1290}, "methods'_range_as_%_of_their_mean": 5.4}, {"r²SCAN_wavenumber_cm⁻¹": 911, "degeneracy": 1, "lies": "in the gap between the host's phonon bands, from 861 to 1062 cm⁻¹, but so near them that the longest longitudinal optical waves, which the cell lacks, may reach it", "shares_of_its_kinetic_energy": {"O#6": 0.26, "Si#9": 0.22, "B#2": 0.16, "O#4": 0.13, "Si#10": 0.13, "O#5": 0.03}, "moves_for_a_longest_of_1": {"B#2": "0.48 -0.59 -0.55", "O#4": "0.35 0.37 -0.49", "O#5": "-0.15 0.23 0.23", "O#6": "-0.65 -0.70 -0.30", "Si#9": "0.38 0.50 0.30", "Si#10": "-0.29 -0.17 0.41", "Si#11": "0.03 -0.03 -0.06"}, "changes_of_bonds_with_those_moves": {"B#2–O#4": -0.21, "B#2–O#5": -0.12, "B#2–O#6": 0.23}, "isotopes_in_r²SCAN": [{"change": "¹⁰B in place of ¹¹B at B#2", "wavenumber_cm⁻¹": 917, "shift_cm⁻¹": 6.4}], "by_method_cm⁻¹": {"r²SCAN": 911, "HSE06": 921, "PBEsol": 891, "RPBE": 877}, "methods'_range_as_%_of_their_mean": 5.0}, {"r²SCAN_wavenumber_cm⁻¹": 886, "degeneracy": 1, "lies": "in the gap between the host's phonon bands, from 861 to 1062 cm⁻¹, but so near them that the longest longitudinal optical waves, which the cell lacks, may reach it", "shares_of_its_kinetic_energy": {"Si#11": 0.28, "O#5": 0.22, "B#2": 0.15, "Si#10": 0.1, "O#4": 0.08, "Si#9": 0.04, "O#6": 0.03}, "moves_for_a_longest_of_1": {"B#2": "0.67 0.66 -0.28", "O#4": "0.29 0.04 -0.50", "O#5": "0.62 0.33 -0.71", "O#6": "0.02 0.25 0.27", "Si#9": "-0.12 -0.24 -0.16", "Si#10": "-0.29 -0.14 0.41", "Si#11": "-0.56 -0.34 0.54"}, "changes_of_bonds_with_those_moves": {"B#2–O#5": 0.22}, "isotopes_in_r²SCAN": [{"change": "¹⁰B in place of ¹¹B at B#2", "wavenumber_cm⁻¹": 892, "shift_cm⁻¹": 6.0}]}], "light_atoms_in_r²SCAN": [{"atom": "B#2", "neighbours_Å": {"O#4": 1.357, "O#5": 1.36, "O#6": 1.381}, "principal_axes": [{"axis": "0.75 0.40 -0.52", "force_constant_eV/Å²": 54.3, "own_wavenumber_cm⁻¹": 1158, "quartiles_cm⁻¹": [890, 1380, 1380]}, {"axis": "-0.12 0.87 0.48", "force_constant_eV/Å²": 48.6, "own_wavenumber_cm⁻¹": 1095, "quartiles_cm⁻¹": [890, 1330, 1330]}, {"axis": "-0.65 0.30 -0.70", "force_constant_eV/Å²": 14.6, "own_wavenumber_cm⁻¹": 600, "quartiles_cm⁻¹": [560, 660, 670]}]}, {"atom": "O#1", "neighbours_Å": {"O#3": 1.342, "Si#7": 1.73}, "angle_between_them_°": 105, "principal_axes": [{"axis": "-0.54 -0.63 -0.56", "force_constant_eV/Å²": 40.4, "own_wavenumber_cm⁻¹": 829, "quartiles_cm⁻¹": [130, 1050, 1150]}, {"axis": "-0.84 0.44 0.31", "force_constant_eV/Å²": 21.2, "own_wavenumber_cm⁻¹": 601, "quartiles_cm⁻¹": [330, 660, 730]}, {"axis": "-0.06 -0.64 0.77", "force_constant_eV/Å²": 2.98, "own_wavenumber_cm⁻¹": 225, "quartiles_cm⁻¹": [170, 190, 250]}]}], "bonds_by_method_Å": {"mean from B#2 to O#4, O#5 and O#6": {"r²SCAN": 1.366, "HSE06": 1.361, "PBEsol": 1.37, "RPBE": 1.378}, "O#1–O#3": {"r²SCAN": 1.342, "HSE06": 1.316, "PBEsol": 1.342, "RPBE": 1.36}}, "host_crystal": {"primitive_cell_Å": ["4.9192 0.0000 0.0000", "-2.4596 4.2602 0.0000", "0.0000 0.0000 5.4160"], "supercell_matrices": {"72 sites": [[-1, -2, -1], [1, 2, -1], [2, 0, -1]]}}, "run_times": ["r²SCAN relaxation, force constants and local modes, in VASP, in the small cell (72 atoms): 4,533 s on 16 vCPUs (AMD EPYC).", "HSE06 relaxation and displacements, in VASP, in the small cell (72 atoms): 4,152 s on 32 vCPUs (AMD EPYC).", "PBEsol relaxation and displacements, in VASP, in the small cell (72 atoms): 1,137 s on 16 vCPUs (Intel Xeon).", "RPBE relaxation and displacements, in VASP, in the small cell (72 atoms): 1,753 s on 16 vCPUs (AMD EPYC).", "r²SCAN single point at another spin, in VASP, in the small cell (72 atoms): 209 s on 16 vCPUs (AMD EPYC)."]}